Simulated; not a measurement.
{"series": "The size of S on a site of As in crystals with a gap, at the charge +1", "what_changes": "the host", "about": "These values are gathered from the members' own records, and the series may have further members that aren't given here. A pair of members is compared in the methods that have both. The methods disagree on it if two put it in opposite orders, each by more than any stated margin, and it's otherwise too close to tell if one is within that margin. Signs are counted likewise. A percentage is null where the mean size is within the margin. Agreement between methods doesn't show that they're right.", "quantities": [{"quantity": "the relaxation volume with the Fermi level tied to the conduction band's edge, in Å³", "methods_and_checks": ["Plane-wave PAW DFT, from supercells' stresses, with each method on its own lattice. Against measurements, and as a share of their mean size, HSE06 missed the volumes of 12 dopants in Si, Ge, GaAs and diamond by 20% on average, the pressure shifts of 16 levels in Si, Ge, GaAs and InP by 19%, and the traceless dipoles of 6 defects in Si and diamond by 26%, with every clear sign right. Most of those levels' shifts are largely the band's own. No other host was checked, and so no oxide or nitride."], "members": [{"member": "In0.5Ga0.5As ordered in (001) planes", "HSE06": 14.9, "DD-r²SCAN": 14.3, "r²SCAN": 14.0}, {"member": "zinc-blende AlAs", "HSE06": -9.1, "DD-r²SCAN": -8.5, "r²SCAN": -8.7}, {"member": "zinc-blende GaAs", "HSE06": 16.8, "DD-r²SCAN": 16.4, "r²SCAN": 16.1}], "agreement": {"margin": 0.7, "all methods": {"on_each_member's_sign": {"agree": 3, "disagree": 0}, "on_each_pair's_order": {"agree": 3, "disagree": 0}}, "DD-r²SCAN against HSE06": {"on_each_member's_sign": {"agree": 3, "disagree": 0}, "on_each_pair's_order": {"agree": 3, "disagree": 0}, "mean_difference": -0.133, "mean_absolute_difference_as_percent_of_the_mean_size": 3.9, "mean_absolute_difference_in_changes_between_members_as_percent_of_their_mean_size": 4.6}, "r²SCAN against HSE06": {"on_each_member's_sign": {"agree": 3, "disagree": 0}, "on_each_pair's_order": {"agree": 3, "disagree": 0}, "mean_difference": -0.4, "mean_absolute_difference_as_percent_of_the_mean_size": 4.9, "mean_absolute_difference_in_changes_between_members_as_percent_of_their_mean_size": 5.0}}}]}